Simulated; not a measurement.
{"formula": "Rb2Ni3NpS6", "space_group": "Fmmm", "property": "Bader charges", "method": {"name": "r²SCAN, with Bader's analysis of the density", "program": "our DFT code", "known_error": "In our tests on over 100 crystals, our DFT code's and VASP's mean charges of an element differed by 0.01 e in the median, and by about 0.3 e at most, in perchlorates, where our DFT code's match a calculation with all the electrons."}, "notes": ["A Bader charge is not an oxidation state: in a salt it's usually smaller, and in an alloy it also counts how the atoms share the space.", "Our own script averages the atoms' charges, and gives any maximum of the density on a bond between two like atoms of a non-metal or metalloid to those atoms.", "The values leave out spin–orbit coupling.", "The remaining notes are on the crystal's structure and ground state.", "A partly filled 5f shell has several states in r²SCAN, and a calculation can end in one that is up to 0.1 eV per atom above the lowest, with another gap and another ranking of the magnetic orders.", "The ground state's moments on neptunium are the spins alone, without the orbital moments that spin–orbit coupling brings. The real moments on neptunium, and their order, may be quite different, or they may vanish.", "r²SCAN puts the filled 5f levels of neptunium too high and the empty ones too low, so the real gap may be much wider than r²SCAN's.", "r²SCAN can choose the wrong magnetic order, or give one to a crystal that really has none."], "caution": "The crystal's structure or ground state is in some doubt; see the notes after the results.", "values": {"mean_charges_e": {"Rb": 0.84, "Ni": 0.51, "Np": 1.96, "S": -0.86}, "mean_basin_volumes_Å3": {"Rb": 27.7, "Ni": 14.1, "Np": 19.4, "S": 27.6}}, "structure": {"cell": {"a": 9.477, "b": 14.446, "c": 16.547}, "sites": [["Rb", "8f", 0.25, 0.25, 0.25], ["Rb", "8h", 0, 0.2077, 0], ["Ni", "8g", 0.3133, 0, 0], ["Ni", "16n", 0.1562, 0, 0.1517], ["Np", "8i", 0, 0, 0.3317], ["S", "16m", 0, 0.1033, 0.1924], ["S", "32p", 0.2022, 0.104, 0.4033]], "relaxed_in": "r²SCAN", "starting_structure": "a guess, made by putting other elements into another crystal's structure, and relaxing or resizing it with learned potentials"}, "ground_state": {"method": "r²SCAN", "program": "our DFT code", "energy_above_hull_meV_per_atom": 6, "magnetic_order": "ferromagnetic", "kind_of_order_is_decided_in_this_method": false}, "notes_on_the_results": {"notes": ["The remaining notes are on the crystal's structure and ground state.", "The magnetic order is undecided, since an order that lay near or below parallel spins in rougher runs has no final run on this structure.", "A distortion to a lower symmetry shifts atoms by up to 0.04 Å, which is averaged out in the structure that is given."]}, "run_times": {"this_property": ["Our DFT code, r²SCAN single point with Bader charges (48 atoms, 40 k-points, spin-polarised): 4.4 min on 16 vCPUs (AMD EPYC)."]}}